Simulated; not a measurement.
{"formula": "SrNi4P6", "space_group": "C2/c", "property": "Bader charges", "method": {"name": "r²SCAN, with Bader's analysis of the density", "program": "our DFT code", "known_error": "In our tests on over 100 crystals, our DFT code's and VASP's mean charges of an element differed by 0.01 e in the median, and by about 0.3 e at most, in perchlorates, where our DFT code's match a calculation with all the electrons."}, "notes": ["Sites are numbered by element in the order of the structure's list, and are given only where an element's atoms differ by 0.05 e or more.", "A Bader charge is not an oxidation state: in a salt it's usually smaller, and in an alloy it also counts how the atoms share the space.", "Our own script averages the atoms' charges, and gives any maximum of the density on a bond between two like atoms of a non-metal or metalloid to those atoms."], "caution": "The crystal's structure or ground state is in some doubt; see the notes after the results.", "values": {"mean_charges_e": {"Sr": 1.38, "Ni": 0.05, "P": -0.27}, "charges_of_unlike_sites_e": {"Ni1": -0.01, "Ni2": 0.18, "Ni3": 0.02, "P1": -0.3, "P2": -0.25, "P3": -0.25}, "mean_basin_volumes_Å3": {"Sr": 16.4, "Ni": 12.2, "P": 16.2}}, "structure": {"cell": {"a": 7.948, "b": 7.583, "c": 10.786, "beta": 90.76}, "sites": [["Sr", "4e", 0, 0.147, 0.25], ["Ni", "4a", 0, 0, 0], ["Ni", "4b", 0, 0.5, 0], ["Ni", "8f", 0.1979, 0.1891, 0.7509], ["P", "8f", 0.117, 0.4672, 0.6923], ["P", "8f", 0.1292, 0.2431, 0.9491], ["P", "8f", 0.2482, 0.125, 0.5544]], "relaxed_in": "r²SCAN", "starting_structure": "a guess, made by putting other elements into another crystal's structure, and relaxing or resizing it with learned potentials"}, "ground_state": {"method": "r²SCAN", "program": "our DFT code", "energy_above_hull_meV_per_atom": 82, "magnetic_order": "none"}, "notes_on_the_results": {"notes": ["The remaining notes are on the crystal's structure and ground state.", "In r²SCAN, a gap as narrow as this crystal's is often half the real one, or less."]}, "run_times": {"this_property": ["Our DFT code, r²SCAN single point with Bader charges (22 atoms, 128 k-points): 42 s on 16 vCPUs (Intel Xeon)."]}}